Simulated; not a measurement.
{"formula": "SrPt2P2", "space_group": "P4/nmm", "property": "Bader charges", "method": {"name": "r²SCAN, with Bader's analysis of the density", "program": "our DFT code", "known_error": "In our tests on over 100 crystals, our DFT code's and VASP's mean charges of an element differed by 0.01 e in the median, and by about 0.3 e at most, in perchlorates, where our DFT code's match a calculation with all the electrons."}, "notes": ["Sites are numbered by element in the order of the structure's list, and are given only where an element's atoms differ by 0.05 e or more.", "A Bader charge is not an oxidation state: in a salt it's usually smaller, and in an alloy it also counts how the atoms share the space.", "Our own script averages the atoms' charges, and gives any maximum of the density on a bond between two like atoms of a non-metal or metalloid to those atoms.", "Electrons between the atoms, as in an electride, count as an atom's unless the density has a maximum there.", "The values leave out spin–orbit coupling."], "structure": {"origin_choice": 2, "cell": {"a": 4.333, "c": 9.616}, "sites": [["Sr", "2c", 0.25, 0.25, 0.2556], ["Pt", "2a", 0.75, 0.25, 0], ["Pt", "2c", 0.25, 0.25, 0.6121], ["P", "2b", 0.75, 0.25, 0.5], ["P", "2c", 0.25, 0.25, 0.8683]], "relaxed_in": "r²SCAN", "starting_structure": "a guess, made by putting other elements into a known structure and scaling its cell"}, "values": {"mean_charges_e": {"Sr": 1.42, "Pt": -0.55, "P": -0.17}, "charges_of_unlike_sites_e": {"Pt1": -0.47, "Pt2": -0.62, "P1": -0.11, "P2": -0.22}, "mean_basin_volumes_Å3": {"Sr": 16.6, "Pt": 20.6, "P": 16.3}}, "ground_state": {"method": "r²SCAN", "program": "our DFT code", "energy_above_hull_meV_per_atom": 139, "magnetic_order": "none"}, "run_times": {"this_property": ["Our DFT code, r²SCAN single point with Bader charges (10 atoms, 486 k-points): 21 s on 4 vCPUs (AMD EPYC)."]}}